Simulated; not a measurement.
{"title": "Ordered monolayers of R–SH (R = dodecyl) on bare TiC(100)", "method": "Plane-wave PAW DFT in VASP 6.6.1, at 0 K with no vibrations. rev-vdW-DF2 relaxed the structures, and r²SCAN+rVV10, optB88-vdW and BEEF-vdW are single points on those. The three vdW-DFs use VASP's recommended PAW datasets at 500 eV, and r²SCAN+rVV10 harder ones at 600 eV. The single points have real-space projectors, a dipole correction and on a metal a finer mesh of k-points than the relaxations. Smearing is Gaussian, of 0.15 eV on a metal and otherwise 0.03, and energies are extrapolated to none. At each density, rigid molecules with extended chains were packed from random starts, the learned potential PET-MAD-S with D3 relaxed and varied the best of those, and DFT relaxed the lowest few. The free molecule is the lowest of up to four conformers, with its chain extended.", "known_errors": "This kind of calculation missed our marks against measured monolayers, each of which was compared at its measured density, or else at the one with the lowest energy per molecule. For 33 layers the change of work function was off by 0.5 to 0.6 eV (69 to 87%, by the functional), mostly too negative, which is about as poor as guessing one value. Only 8 of those were measured from a clean face, and there rev-vdW-DF2 was off by 0.4 eV (56%). The tilts of 22 were off by 23° (109%), mostly too large. The thicknesses of 13 were off by 18%, and the densities of 18 by 19%, both mostly too small. The energies are unchecked. A second, harder search of 55 random layers found a packing over 0.1 eV lower for 3 of them, by up to 0.3 eV (16%). It moved their changes of work function, which depend strongly on the packing, by about 0.14 eV (12%) on average, and by up to 1.6 eV. Finer k-points moved 16 layers' energies by at most 0.02 eV (0.3% on average). The layer is a perfect crystal with at most three molecules in its cell, on a flat face. So small a cell can space the heads unevenly, which overstates a layer's crowding. A real layer has disordered chains, domains and pinholes, and may rebuild the face, as thiolates do on Cu, Ag and Au by binding adatoms. The search started from the stated form of the head, with acidic protons free to move, so another form may be lower. No barrier to forming the layer, or to its falling apart, was calculated. The energies leave out the entropy that a gas loses on binding, and any solvent, so they don't by themselves say which density forms. ", "face": {"name": "bare TiC(100)", "made": "The slab was cut from the bulk crystal, with 4 atomic layers. The lowest 2 are held at the bulk's places. It keeps the lattice constants of r²SCAN+rVV10, and was relaxed again in each layer's own cell.", "known_error": "This slab is thin: with four more planes, two layers' changes of work function moved by 0.10 and 0.06 eV (5 and 19%), and the energy moved by at most 0.05 eV (4%)."}, "molecule": {"formula": "C₁₂H₂₆S", "smiles": "SCCCCCCCCCCCC", "R": "dodecyl"}, "equation": "R–SH → RS* + ½ H₂", "notation": "* marks what is on the face, and a negative energy is downhill from the clean face and the gas. A tilt is from the face's normal, and the thickness runs from the clean face's highest atom to each molecule's highest, both other than H, and is averaged over the cell's molecules. The change of work function is that of the vacuum level over the face, against that under the slab.", "layers": [{"molecules_per_nm²": 5.36, "area_per_molecule_Å²": 18.7, "molecules_in_the_cell": 1, "k_points": "10×10", "energy_of_the_equation_per_molecule_eV": {"rev-vdW-DF2": -1.6, "r²SCAN+rVV10": -1.6, "optB88-vdW": -1.96, "BEEF-vdW": -0.96}, "energy_per_area_in_rev-vdW-DF2_eV_per_nm²": -8.6, "change_of_work_function_eV": {"rev-vdW-DF2": -2.12, "r²SCAN+rVV10": -2.22, "optB88-vdW": -2.09, "BEEF-vdW": -2.0}, "work_function_of_the_clean_slab_eV": {"rev-vdW-DF2": 4.66, "r²SCAN+rVV10": 4.54, "optB88-vdW": 4.69, "BEEF-vdW": 4.64}, "tilt_of_each_tail_degrees": [23], "thickness_Å": 15.8, "gauche_bonds_within_the_cell's_tails": 0, "each_molecule's_bonds_to_the_face_Å": ["S–C 1.83, S–Ti 2.54, S–Ti 2.54"], "packings_relaxed_with_the_potential": 50, "DFT's_other_packings_above_it_eV_per_molecule": [0.0, 0.0]}, {"molecules_per_nm²": 4.29, "area_per_molecule_Å²": 23.3, "molecules_in_the_cell": 2, "k_points": "4×10", "energy_of_the_equation_per_molecule_eV": {"rev-vdW-DF2": -1.65, "r²SCAN+rVV10": -1.68, "optB88-vdW": -2.07, "BEEF-vdW": -0.92}, "energy_per_area_in_rev-vdW-DF2_eV_per_nm²": -7.1, "change_of_work_function_eV": {"rev-vdW-DF2": -0.82, "r²SCAN+rVV10": -0.8, "optB88-vdW": -0.78, "BEEF-vdW": -0.69}, "work_function_of_the_clean_slab_eV": {"rev-vdW-DF2": 4.71, "r²SCAN+rVV10": 4.55, "optB88-vdW": 4.7, "BEEF-vdW": 4.65}, "tilt_of_each_tail_degrees": [46, 46], "thickness_Å": 12.6, "gauche_bonds_within_the_cell's_tails": 0, "each_molecule's_bonds_to_the_face_Å": ["S–C 1.81, S–Ti 2.55, S–Ti 2.61", "S–Ti 2.60, S–Ti 2.61"], "packings_relaxed_with_the_potential": 80, "DFT's_other_packings_above_it_eV_per_molecule": [0.04, 0.04]}, {"molecules_per_nm²": 3.57, "area_per_molecule_Å²": 28.0, "molecules_in_the_cell": 1, "k_points": "6×10", "energy_of_the_equation_per_molecule_eV": {"rev-vdW-DF2": -1.88, "r²SCAN+rVV10": -1.91, "optB88-vdW": -2.22, "BEEF-vdW": -1.22}, "energy_per_area_in_rev-vdW-DF2_eV_per_nm²": -6.7, "change_of_work_function_eV": {"rev-vdW-DF2": -1.8, "r²SCAN+rVV10": -1.88, "optB88-vdW": -1.78, "BEEF-vdW": -1.69}, "work_function_of_the_clean_slab_eV": {"rev-vdW-DF2": 4.72, "r²SCAN+rVV10": 4.56, "optB88-vdW": 4.71, "BEEF-vdW": 4.66}, "tilt_of_each_tail_degrees": [53], "thickness_Å": 10.9, "gauche_bonds_within_the_cell's_tails": 0, "each_molecule's_bonds_to_the_face_Å": ["S–C 1.81, S–Ti 2.51, S–Ti 2.55"], "packings_relaxed_with_the_potential": 58, "DFT's_other_packings_above_it_eV_per_molecule": [0.14, 0.26]}], "between_the_densities": {"molecules_per_nm²_with_the_lowest_energy_per_molecule": {"rev-vdW-DF2": 3.57, "r²SCAN+rVV10": 3.57, "optB88-vdW": 3.57, "BEEF-vdW": 3.57}, "one_density_is_within_0.05_eV_of_the_lowest_in_every_method": true, "energy_of_each_added_molecule_eV": {"from 3.57 to 4.29 per nm²": {"rev-vdW-DF2": -0.5, "r²SCAN+rVV10": -0.5, "optB88-vdW": -1.3, "BEEF-vdW": 0.6}, "from 4.29 to 5.36 per nm²": {"rev-vdW-DF2": -1.4, "r²SCAN+rVV10": -1.3, "optB88-vdW": -1.6, "BEEF-vdW": -1.1}}, "note": "An added molecule's energy is a small difference between two layers, which magnifies their errors several times."}, "structure_of_one_layer": {"molecules_per_nm²": 4.29, "cell_Å": [[-0.0, 11.016, 0.0], [-4.237, -0.847, 0.0], [0.0, 0.0, 42.0]], "atoms_Å": ["Ti -0.42 2.12 1.00 held", "C -2.54 1.69 1.00 held", "Ti -2.54 1.69 3.16 held", "C -0.42 2.12 3.16 held", "Ti -0.42 2.10 5.31", "C -2.56 1.69 5.32", "Ti -2.57 1.69 7.47", "C -2.98 3.79 7.50", "Ti -2.97 3.81 1.00 held", "C -0.85 4.24 1.00 held", "Ti -0.85 4.24 3.16 held", "C -2.97 3.81 3.16 held", "Ti -2.98 3.80 5.30", "C -0.86 4.24 5.32", "Ti -0.89 4.18 7.40", "C -1.29 6.37 7.56", "Ti -3.81 8.05 1.00 held", "C -1.69 8.47 1.00 held", "Ti -1.69 8.47 3.16 held", "C -3.81 8.05 3.16 held", "Ti -3.80 8.06 5.29", "C -1.69 8.47 5.32", "Ti -1.68 8.54 7.36", "C -2.04 -0.46 7.43", "Ti -2.12 -0.42 1.00 held", "C 0.00 0.00 1.00 held", "Ti 0.00 0.00 3.16 held", "C -2.12 -0.42 3.16 held", "Ti -2.12 -0.40 5.30", "C 0.01 0.01 5.32", "Ti 0.02 0.01 7.47", "C -0.50 2.16 7.44", "Ti -1.27 6.36 1.00 held", "C -3.39 5.93 1.00 held", "Ti -3.39 5.93 3.16 held", "C -1.27 6.36 3.16 held", "Ti -1.26 6.35 5.30", "C -3.39 5.93 5.33", "Ti -3.40 5.95 7.39", "C -3.80 8.07 7.49", "S -0.74 6.02 9.24", "C -1.90 6.93 10.39", "C -1.29 8.13 11.09", "C -2.30 8.77 12.05", "C -1.72 9.92 12.87", "C -2.73 10.57 13.80", "C -2.15 11.69 14.66", "C -3.17 12.37 15.57", "C -2.58 13.49 16.43", "C -3.60 14.16 17.35", "C -3.01 15.27 18.22", "C -4.03 15.92 19.15", "C -3.45 17.03 20.03", "H -2.21 6.16 11.11", "H -2.78 7.22 9.79", "H -0.97 8.89 10.34", "H -0.38 7.83 11.64", "H -3.16 9.14 11.47", "H -2.69 7.99 12.74", "H -0.86 9.55 13.46", "H -1.32 10.68 12.17", "H -3.57 10.97 13.20", "H -3.18 9.80 14.46", "H -1.69 12.45 14.00", "H -1.32 11.29 15.27", "H -3.63 11.61 16.23", "H -3.99 12.78 14.96", "H -1.75 13.08 17.04", "H -2.12 14.25 15.77", "H -4.06 13.39 18.00", "H -4.42 14.57 16.74", "H -2.56 16.04 17.57", "H -2.18 14.86 18.82", "H -4.48 15.14 19.80", "H -4.86 16.33 18.55", "H -3.01 17.83 19.41", "H -2.65 16.64 20.69", "H -4.22 17.49 20.66", "S -3.21 0.31 9.58", "C -4.39 1.25 10.61", "C -3.71 2.38 11.37", "C -4.68 3.09 12.32", "C -4.05 4.24 13.10", "C -5.01 4.92 14.07", "C -4.38 6.03 14.89", "C -5.36 6.72 15.84", "C -4.73 7.82 16.70", "C -5.72 8.49 17.65", "C -5.11 9.59 18.50", "C -6.12 10.27 19.43", "C -5.53 11.38 20.29", "H -4.86 0.53 11.31", "H -5.19 1.64 9.96", "H -3.30 3.11 10.65", "H -2.85 1.99 11.94", "H -5.55 3.45 11.75", "H -5.08 2.35 13.04", "H -3.17 3.86 13.66", "H -3.65 4.99 12.39", "H -5.88 5.32 13.51", "H -5.43 4.15 14.75", "H -3.94 6.79 14.22", "H -3.53 5.62 15.48", "H -5.81 5.95 16.51", "H -6.20 7.14 15.26", "H -3.89 7.39 17.28", "H -4.28 8.58 16.03", "H -6.16 7.72 18.31", "H -6.56 8.90 17.06", "H -4.65 10.36 17.84", "H -4.28 9.18 19.10", "H -6.58 9.50 20.08", "H -6.95 10.68 18.82", "H -5.07 12.17 19.67", "H -4.74 10.99 20.96", "H -6.29 11.86 20.92"]}, "run_times": ["rev-vdW-DF2 relaxation of a molecule in VASP, with the learned potential PET-MAD-S choosing the steps, 2 runs (39 atoms): 254 to 431 s each on 32 vCPUs (AMD EPYC).", "single points of a molecule in VASP, in rev-vdW-DF2, optB88-vdW, BEEF-vdW (39 atoms): 370 s on 32 vCPUs (AMD EPYC).", "single points of a molecule in VASP, in r²SCAN+rVV10 (39 atoms): 375 s on 32 vCPUs (AMD EPYC).", "rev-vdW-DF2 relaxation of a molecule in VASP, with the learned potential PET-MAD-S choosing the steps (2 atoms): 160 s on 8 vCPUs (AMD EPYC).", "single points of a molecule in VASP, in rev-vdW-DF2, optB88-vdW, BEEF-vdW (2 atoms): 206 s on 8 vCPUs (AMD EPYC).", "single points of a molecule in VASP, in r²SCAN+rVV10 (2 atoms): 183 s on 8 vCPUs (AMD EPYC).", "search over packings with the learned potential PET-MAD-S and D3, 2 runs (54 to 62 atoms): 149 to 244 s each on 16 vCPUs (AMD EPYC, Intel Xeon).", "rev-vdW-DF2 relaxation in VASP, with the learned potential PET-MAD-S choosing the steps, 9 runs (54 to 116 atoms): 835 to 5,271 s each on 32 vCPUs (AMD EPYC, Intel Xeon).", "rev-vdW-DF2 relaxation in VASP, with the learned potential PET-MAD-S choosing the steps, 7 runs (16 to 40 atoms): 494 to 1,655 s each on 16 vCPUs (AMD EPYC, Intel Xeon).", "single points in VASP, in rev-vdW-DF2, optB88-vdW, BEEF-vdW, 4 runs (54 to 116 atoms): 1,316 to 2,728 s each on 32 vCPUs (AMD EPYC, Intel Xeon).", "single points in VASP, in r²SCAN+rVV10, 6 runs (16 to 116 atoms): 1,610 to 6,081 s each on 32 vCPUs (AMD EPYC, Intel Xeon).", "single points in VASP, in rev-vdW-DF2, with spin, 3 runs (54 to 116 atoms): 464 to 872 s each on 32 vCPUs (AMD EPYC, Intel Xeon).", "single points in VASP, in rev-vdW-DF2, optB88-vdW, BEEF-vdW, 4 runs (16 to 40 atoms): 1,824 to 3,763 s each on 16 vCPUs (AMD EPYC, Intel Xeon).", "search over packings with the learned potential PET-MAD-S and D3 (116 atoms): 448 s on 32 vCPUs (AMD EPYC)."]}